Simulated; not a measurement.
{"formula": "NbVS5", "space_group": "P2_1/m", "property": "plasma frequency and Fermi velocity", "method": {"name": "r²SCAN+rVV10", "program": "The DFT code and BoltzTraP2 26.3.1", "known_error": "In our tests on 28 metals, its plasma frequencies missed the measured ones by 13% in the median and were mostly too high, most of all in the magnets Fe and FeSn, at 1.7 and 2.6 times the measured."}, "notes": ["BoltzTraP2 interpolated the bands from 584 irreducible k-points. The sums over the Fermi surface are at 300 K, without spin–orbit coupling. The plasma frequency is Drude's, unscreened. All electrons are taken to have one mean free path λ, which isn't calculated. Correlations that make electrons heavier are left out.", "These are the figures of the magnetic order that is given, and can change much with that order.", "The remaining notes are on the crystal's structure and ground state.", "Without a U, r²SCAN+rVV10 can turn an insulating sulfide or selenide with moments into a metal, as r²SCAN did GaV₄S₈ in our tests, though most such metals had no gap in HSE06 either.", "r²SCAN+rVV10 can give a metal moments that are too large, or that the real one lacks, and can choose the wrong order."], "caution": "Some of these results are doubtful; see the notes after them.", "values": {"plasma_frequency_eV": 1.91, "rms_fermi_velocity_1e5_m_per_s": 3.13, "resistivity_times_mean_free_path_1e-16_ohm_m2": 48.5, "lowest_plasma_frequency_eV": 0.28, "highest_plasma_frequency_eV": 3.22, "resistivity_times_mean_free_path_along_best_axis_1e-16_ohm_m2": 17.3, "resistivity_times_mean_free_path_along_worst_axis_1e-16_ohm_m2": null, "spin_polarisation_of_current_percent": 9}, "structure": {"cell": {"a": 8.802, "b": 3.348, "c": 9.905, "beta": 114.95}, "sites": [["Nb", "2e", 0.2225, 0.25, 0.1373], ["V", "2e", 0.9339, 0.25, 0.5942], ["S", "2e", 0.2632, 0.25, 0.4103], ["S", "2e", 0.5412, 0.25, 0.7545], ["S", "2e", 0.6584, 0.25, 0.9825], ["S", "2e", 0.8523, 0.25, 0.3427], ["S", "2e", 0.9891, 0.25, 0.8647]], "relaxed_in": "r²SCAN+rVV10", "starting_structure": "a guess, made by putting other elements into another crystal's structure, and relaxing or resizing it with learned potentials"}, "ground_state": {"method": "r²SCAN+rVV10", "program": "dft", "energy_above_hull_meV_per_atom": 0, "magnetic_order": "ferromagnetic", "kind_of_order_is_decided_in_this_method": false}, "notes_on_the_results": {"notes": ["The plasma frequency is 3.22 eV along b, 0.72 at 2° from a and 0.28 at 2° from the normal to the ab plane, with a root mean square of 1.91.", "The resistivity times λ is 17.3 × 10⁻¹⁶ Ω m² along b, 316 at 3° from a and 1100 at 3° from the normal to the ab plane, with a harmonic mean of 48.5. A product of over 999 isn't given as a value, since it is only rough, and the k-mesh's noise can make it far too low.", "The mean plasma frequency is 1.41 eV for the majority spin and 1.29 eV for the minority spin, which add in squares. In these sums the two spins have 0.22 and 0.05 states per eV and atom, with root-mean-square velocities of 2.55 and 5.05 × 10⁵ m/s. With one relaxation time, the current's spin polarisation is 9%, in favour of the majority spin.", "Its free electrons move almost only along one direction. Such a metal often opens a gap by a Peierls distortion, which needs a larger cell or less symmetry than the relaxation allows.", "The remaining notes are on the crystal's structure and ground state.", "The magnetic order is undecided, since the lowest states are too close to rank with confidence."]}, "run_times": {"this_property": ["r²SCAN+rVV10 single point with band energies, 5 runs (14 atoms, 320 k-points, spin-polarised): from 31 s (bands at 84 k-points) to 50 s (bands at 584 k-points) on 16 vCPUs (AMD EPYC), summing to 3.5 min.", "BoltzTraP2, band interpolation and Boltzmann transport, 3 runs (14 atoms, 7 bands): from 3 s (224 irreducible k-points) to 4 s (84 irreducible k-points) on 4 vCPUs (Intel Xeon), summing to 10 s.", "Together these used 56 vCPU-minutes."]}}